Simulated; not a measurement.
{"material": "Fd-3m Si(111) on P-3m1 PtS₂(0001)", "family": "junctions of semiconductors and insulators", "design": {"substrate": "PtS2", "film": "Si", "fit": 1}, "method": "One abrupt interface between two stoichiometric slabs in vacuum, at 0 K, with the film strained to the substrate. Indices are on the axes of each space group's standard setting. Each crystal was relaxed beforehand in r²SCAN+rVV10 in VASP. The learned potential PET-MAD ranked its faces and endings, and with D3 chose the arrangement, and but for magnetic metals and some other magnets set the film's thinning and inner displacements and each slab's far face, which DFT holds as they are. r²SCAN+rVV10 in our DFT code (PAW, 480 eV, dipole correction) relaxed up to 6 Å on each side of the interface, and the same atoms of each slab alone, for up to three pairs of endings. The values are those of the pair with the highest work of separation less the cost of its two cuts, which is the potential's less what the bare slabs gain in DFT. A bare slab of diamond, Si, Ge or SiC is then run again, as a single point, from parallel and opposed spins on its atoms that lack a fourth neighbour. If that lowers it by over 0.02 J/m², the joined cell is run from the same start. A cell that spin lowers by over 0.005 J/m², and leaves with a force of over 0.3 eV/Å, is relaxed again with it, and each cell's lowest state counts. That is done for the first pair of endings, and for any other that trails it by less than the first's bare slabs gain plus 0.15 J/m², and their ranking then counts each joined cell's gain too. Band edges are those of the unstrained bulk crystals in HSE06, plus any spin–orbit shift, lined up by the atoms' potentials in each slab's middle, and followed to the interface along any field there. The spin–orbit shifts of PtS₂ are from r²SCAN in VASP.", "check_against_measurements": {"summary": "The valence offsets were compared with published measurements on 103 pairs, whatever face was measured, and the conduction offsets on 40, many of them derived from measured gaps. They were 0.91 and 0.93 eV off (root mean square). Half of the valence offsets were within 0.38 eV, but 19 missed by over 1 eV, and the worst by 3.9 eV. Sorted afterwards, those with a face that is said to be made neutral by a partly filled plane, or with a warning of a field, did no better than predicting no change, and those with a gap of over 6 eV were about 1.2 eV off. The work and the dipole are unchecked. About a fifth of the library was added after this comparison: most of its magnets, ordered alloys and semimetals, every crystal of over 24 atoms, and those with Pr, Nd or a noble gas.", "properties": {"valence offset": {"bar": "missed, with a mean error in a change of 0.92 eV, against a bar of 0.35 and 1.76 for predicting no change", "least_change_taken_as_resolved": "0.95 eV"}, "conduction offset": {"bar": "missed, with a mean error in a change of 0.70 eV, against a bar of 0.35 and 1.42 for predicting no change", "least_change_taken_as_resolved": "0.95 eV"}}}, "known_limit": "Our DFT code often warns that a k-mesh, which is shifted off Γ, lacks the crystal's symmetry. For 107 bulk crystals with that warning, the HSE06 gaps were within 0.1 eV of VASP's. Its effect on the slabs is untested.", "warnings": ["Nothing tests how far the two crystals would react in time, or whether this interface could be grown. Other faces, endings or oxygen contents can give very different values."], "caution": "Some of these results are doubtful; see the notes after them.", "substrate": {"formula": "PtS2", "space_group": "P-3m1", "lattice_lengths_A": [3.556, 3.556, 5.094], "face": "(0001)", "cells_in_the_ending": 1, "outer_planes_before_relaxing": "S, Pt at 1.2 Å, S at 2.5 Å", "on_the_relaxed_bare_face": "each element's outermost atom lies at a depth of 0.0 Å for S and 1.2 Å for Pt", "hse06_gap_eV": 1.2, "r2scan_rvv10_gap_without_spin_orbit_coupling_eV": 0.73, "spin_orbit_coupling_included": true, "bare_ionisation_energy_eV": 5.98, "bare_electron_affinity_eV": 4.78}, "film": {"formula": "Si", "space_group": "Fd-3m", "lattice_lengths_A": [5.431, 5.431, 5.431], "face": "(111)", "cells_in_the_ending": 1, "outer_planes_before_relaxing": "Si, Si at 0.8 Å", "note": "The lattice lengths are the unstrained crystal's, and the bare levels the strained film's.", "hse06_gap_eV": 1.12, "r2scan_rvv10_gap_without_spin_orbit_coupling_eV": 0.72, "spin_orbit_coupling_included": false, "bare_ionisation_energy_eV": 5.38, "bare_electron_affinity_eV": 4.27}, "fit": "7 cells of Si(111) on 9 of PtS₂(0001), with [12-3] along [11-20], in 98.6 Å² and 254 atoms; the film is strained by +5.0% and +5.0% in the plane and −1.9% along its normal", "values": {"valence_offset_eV": -0.49, "conduction_offset_eV": -0.58, "work_of_separation_J_per_m2": 0.89, "shortest_distance_across_A": 2.23, "interface_dipole_eV": -1.09, "alignment": "staggered (type II), with the lower conduction edge in Si and the higher valence edge in PtS₂"}, "standard_errors": {}, "definitions": {"valence_offset_eV": "The film's valence edge less the substrate's.", "conduction_offset_eV": "The film's conduction edge less the substrate's.", "work_of_separation_J_per_m2": "The energy to part the interface into two relaxed slabs, with the film still strained.", "shortest_distance_across_A": "The shortest distance between an atom of the substrate and one of the film.", "interface_dipole_eV": "How far joining raises the film's levels against the substrate's, from where a common vacuum level puts them."}, "search": ["the learned potential PET-MAD, with D3's dispersion, relaxed 32 placings, and has a work of separation of 1.14 J/m² for this one", "PtS₂ ends, before relaxing and in one cell of its face, in S, Pt at 1.2 Å, S at 2.5 Å", "Si ends, before relaxing and in one cell of its face, in Si, Si at 0.8 Å", "the far face of Si, away from the interface, is capped with hydrogen, which the count of atoms includes"], "other_endings": [], "bonding": "shortest distance across 2.23 Å (Si–S, the film's atom first); contacts within 1.17 times their covalent radii and 0.7 Å of both atoms' shortest: Si–S 7.1 per nm² at 2.23–2.30 Å", "structure": {"cell_A": [[10.668, 0.0, 0.0], [-5.334, 9.239, 0.0], [0.0, 0.0, 64.0]], "symbols": "S Pt S S Pt S S Pt S S Pt S S Pt S S Pt S S Pt S S Pt S S Pt S S Pt S S Pt S S Pt S S Pt S S Pt S S Pt S S Pt S S Pt S S Pt S S Pt S S Pt S S Pt S S Pt S S Pt S S Pt S S Pt S S Pt S S Pt S S Pt S S Pt S S Pt S S Pt S S Pt S S Pt S S Pt S S Pt S S Pt S S Pt S S Pt S S Pt S S Pt S S Pt S S Pt S S Pt S S Pt S S Pt S Si Si Si Si Si Si Si Si Si Si Si Si Si Si Si Si H Si Si Si Si Si Si Si Si Si Si Si Si Si Si Si Si H Si Si Si Si Si Si Si Si Si Si Si Si Si Si Si Si H Si Si Si Si Si Si Si Si Si Si Si Si Si Si Si Si H Si Si Si Si Si Si Si Si Si Si Si Si Si Si Si Si H Si Si Si Si Si Si Si Si Si Si Si Si Si Si Si Si H Si Si Si Si Si Si Si Si Si Si Si Si Si Si Si Si H", "substrate_atoms": 135, "positions_from_the_learned_potential_A": [[1.77, 1.02, 7.67], [5.33, 9.23, 8.91], [-0.0, 2.05, 10.12], [1.78, 1.03, 12.76], [0.0, 0.0, 13.98], [-0.0, 2.05, 15.21], [1.78, 1.03, 17.85], [0.0, 0.0, 19.08], [-0.0, 2.05, 20.3], [1.78, 1.03, 22.94], [0.0, 0.0, 24.17], [-0.0, 2.05, 25.39], [1.87, 0.99, 28.04], [5.35, 9.19, 29.01], [-0.09, 1.76, 30.5], [-0.0, 4.1, 7.67], [8.89, 3.07, 8.91], [-1.78, 5.13, 10.12], [-0.0, 4.11, 12.76], [-1.78, 3.08, 13.98], [-1.78, 5.13, 15.21], [-0.0, 4.11, 17.85], [-1.78, 3.08, 19.08], [-1.78, 5.13, 20.3], [-0.0, 4.11, 22.94], [-1.78, 3.08, 24.17], [-1.78, 5.13, 25.39], [-0.01, 4.0, 28.03], [8.83, 3.1, 29.24], [-1.78, 5.13, 30.5], [-1.78, 7.18, 7.67], [7.11, 6.15, 8.91], [-3.56, 8.21, 10.12], [-1.78, 7.19, 12.76], [-3.56, 6.16, 13.98], [-3.56, 8.21, 15.21], [-1.78, 7.19, 17.85], [-3.56, 6.16, 19.08], [-3.56, 8.21, 20.3], [-1.78, 7.19, 22.94], [-3.56, 6.16, 24.17], [-3.56, 8.21, 25.39], [-1.69, 7.22, 28.03], [-3.5, 6.19, 29.24], [-3.31, 8.06, 30.66], [5.33, 1.02, 7.67], [-1.78, 9.23, 8.91], [3.55, 2.05, 10.12], [5.33, 1.03, 12.76], [3.56, 0.0, 13.98], [3.56, 2.05, 15.21], [5.33, 1.03, 17.85], [3.56, 0.0, 19.08], [3.56, 2.05, 20.3], [5.33, 1.03, 22.94], [3.56, 0.0, 24.17], [3.56, 2.05, 25.39], [5.32, 1.12, 28.04], [-1.68, 9.23, 29.34], [3.56, 2.05, 30.55], [3.55, 4.1, 7.67], [1.77, 3.07, 8.91], [1.77, 5.13, 10.12], [3.56, 4.11, 12.76], [1.78, 3.08, 13.98], [1.78, 5.13, 15.21], [3.56, 4.11, 17.85], [1.78, 3.08, 19.08], [1.78, 5.13, 20.3], [3.56, 4.11, 22.94], [1.78, 3.08, 24.17], [1.78, 5.13, 25.39], [3.48, 4.04, 28.04], [1.72, 2.99, 29.34], [1.53, 4.99, 30.65], [1.77, 7.18, 7.67], [-0.0, 6.15, 8.91], [-0.0, 8.21, 10.12], [1.78, 7.19, 12.76], [-0.0, 6.16, 13.98], [-0.0, 8.21, 15.21], [1.78, 7.19, 17.85], [-0.0, 6.16, 19.08], [-0.0, 8.21, 20.3], [1.78, 7.19, 22.94], [-0.0, 6.16, 24.17], [-0.0, 8.21, 25.39], [1.71, 7.01, 27.84], [0.01, 6.09, 29.24], [0.29, 8.27, 30.5], [8.89, 1.02, 7.67], [1.77, 9.23, 8.91], [7.11, 2.05, 10.12], [8.89, 1.03, 12.76], [7.11, 0.0, 13.98], [7.11, 2.05, 15.21], [8.89, 1.03, 17.85], [7.11, 0.0, 19.08], [7.11, 2.05, 20.3], [8.89, 1.03, 22.94], [7.11, 0.0, 24.17], [7.11, 2.05, 25.39], [8.77, 1.17, 27.84], [7.15, 0.02, 29.01], [7.12, 2.33, 30.65], [7.11, 4.1, 7.67], [5.33, 3.07, 8.91], [5.33, 5.13, 10.12], [7.11, 4.11, 12.76], [5.33, 3.08, 13.98], [5.33, 5.13, 15.21], [7.11, 4.11, 17.85], [5.33, 3.08, 19.08], [5.33, 5.13, 20.3], [7.11, 4.11, 22.94], [5.33, 3.08, 24.17], [5.33, 5.13, 25.39], [7.03, 4.16, 28.03], [5.29, 3.16, 29.34], [5.13, 5.35, 30.5], [5.33, 7.18, 7.67], [3.55, 6.15, 8.91], [3.55, 8.21, 10.12], [5.33, 7.19, 12.76], [3.56, 6.16, 13.98], [3.56, 8.21, 15.21], [5.33, 7.19, 17.85], [3.56, 6.16, 19.08], [3.56, 8.21, 20.3], [5.33, 7.19, 22.94], [3.56, 6.16, 24.17], [3.56, 8.21, 25.39], [5.52, 7.21, 27.84], [3.52, 6.17, 29.01], [3.56, 8.21, 30.12], [2.05, 6.45, 54.83], [-0.23, 6.88, 54.14], [-0.24, 6.88, 51.79], [0.52, 4.68, 51.06], [0.52, 4.68, 48.71], [2.04, 6.44, 47.99], [2.04, 6.44, 45.64], [-0.24, 6.88, 44.92], [-0.24, 6.88, 42.56], [0.52, 4.68, 41.84], [0.52, 4.68, 39.49], [2.04, 6.44, 38.77], [2.04, 6.46, 36.39], [-0.27, 6.87, 35.71], [-0.29, 6.86, 33.36], [0.59, 4.71, 32.65], [2.06, 6.45, 56.33], [-1.0, 9.09, 54.83], [2.05, 0.28, 54.14], [2.05, 0.28, 51.79], [-2.53, 7.32, 51.06], [-2.53, 7.32, 48.71], [-1.01, 9.08, 47.99], [-1.01, 9.08, 45.64], [2.04, 0.28, 44.92], [2.04, 0.28, 42.56], [-2.53, 7.32, 41.84], [-2.53, 7.32, 39.49], [-1.01, 9.08, 38.77], [-1.03, 9.07, 36.43], [2.02, 0.31, 35.74], [2.0, 0.31, 33.4], [-2.6, 7.38, 32.66], [-0.99, 9.09, 56.33], [-1.76, 5.13, 54.83], [6.62, 5.56, 54.14], [6.62, 5.56, 51.79], [7.38, 3.36, 51.06], [7.38, 3.36, 48.71], [-1.77, 5.12, 47.99], [-1.77, 5.12, 45.64], [6.62, 5.56, 44.92], [6.62, 5.56, 42.56], [7.38, 3.36, 41.84], [7.38, 3.36, 39.49], [-1.77, 5.12, 38.77], [-1.77, 5.13, 36.44], [6.63, 5.56, 35.71], [6.65, 5.54, 33.36], [7.35, 3.29, 32.65], [-1.75, 5.13, 56.33], [1.29, 2.49, 54.83], [-1.0, 2.92, 54.14], [-1.0, 2.92, 51.79], [-0.24, 0.72, 51.06], [-0.24, 0.72, 48.71], [1.28, 2.48, 47.99], [1.28, 2.48, 45.64], [-1.01, 2.92, 44.92], [-1.01, 2.92, 42.56], [-0.24, 0.72, 41.84], [-0.24, 0.72, 39.49], [1.28, 2.48, 38.77], [1.27, 2.51, 36.42], [-1.02, 2.95, 35.71], [-1.02, 2.97, 33.36], [-0.24, 0.87, 32.59], [1.3, 2.49, 56.33], [5.86, 7.77, 54.83], [3.58, 8.2, 54.14], [3.57, 8.2, 51.79], [4.33, 6.0, 51.06], [4.33, 6.0, 48.71], [5.85, 7.76, 47.99], [5.85, 7.76, 45.64], [3.57, 8.2, 44.92], [3.57, 8.2, 42.56], [4.33, 6.0, 41.84], [4.33, 6.0, 39.49], [5.85, 7.76, 38.77], [5.83, 7.77, 36.39], [3.56, 8.21, 35.54], [3.55, 8.2, 33.06], [4.44, 5.92, 32.59], [5.87, 7.77, 56.33], [5.1, 3.81, 54.83], [2.81, 4.24, 54.14], [2.81, 4.24, 51.79], [3.57, 2.04, 51.06], [3.57, 2.04, 48.71], [5.09, 3.8, 47.99], [5.09, 3.8, 45.64], [2.8, 4.24, 44.92], [2.8, 4.24, 42.56], [3.57, 2.04, 41.84], [3.57, 2.04, 39.49], [5.09, 3.8, 38.77], [5.1, 3.8, 36.42], [2.83, 4.25, 35.74], [2.83, 4.26, 33.4], [3.56, 2.05, 32.76], [5.11, 3.81, 56.33], [8.15, 1.17, 54.83], [5.86, 1.6, 54.14], [5.86, 1.6, 51.79], [1.28, 8.64, 51.06], [1.28, 8.64, 48.71], [8.14, 1.16, 47.99], [8.14, 1.16, 45.64], [5.85, 1.6, 44.92], [5.85, 1.6, 42.56], [1.28, 8.64, 41.84], [1.28, 8.64, 39.49], [8.14, 1.16, 38.77], [8.14, 1.15, 36.39], [5.83, 1.57, 35.74], [5.84, 1.56, 33.4], [1.14, 8.58, 32.59], [8.15, 1.17, 56.33]], "relaxed_positions_A": [[1.77, 1.02, 7.67], [5.33, 9.23, 8.91], [-0.0, 2.05, 10.12], [1.78, 1.03, 12.76], [0.0, 0.0, 13.98], [0.0, 2.05, 15.21], [1.78, 1.03, 17.85], [0.0, 0.0, 19.08], [0.0, 2.05, 20.3], [1.78, 1.03, 22.94], [0.0, 0.0, 24.17], [0.0, 2.05, 25.39], [1.86, 1.02, 28.06], [5.34, 9.24, 28.95], [-0.11, 1.77, 30.52], [-0.0, 4.1, 7.67], [8.89, 3.07, 8.91], [-1.78, 5.13, 10.12], [0.0, 4.11, 12.76], [-1.78, 3.08, 13.98], [-1.78, 5.13, 15.21], [0.0, 4.11, 17.85], [-1.78, 3.08, 19.08], [-1.78, 5.13, 20.3], [0.0, 4.11, 22.94], [-1.78, 3.08, 24.17], [-1.78, 5.13, 25.39], [-0.03, 4.02, 28.1], [8.81, 3.11, 29.3], [-1.78, 5.12, 30.63], [-1.78, 7.18, 7.67], [7.11, 6.15, 8.91], [-3.56, 8.21, 10.12], [-1.78, 7.19, 12.76], [-3.56, 6.16, 13.98], [-3.56, 8.21, 15.21], [-1.78, 7.19, 17.85], [-3.56, 6.16, 19.08], [-3.56, 8.21, 20.3], [-1.78, 7.19, 22.94], [-3.56, 6.16, 24.17], [-3.56, 8.21, 25.39], [-1.67, 7.2, 28.1], [-3.47, 6.21, 29.3], [-3.34, 8.09, 30.7], [5.33, 1.02, 7.67], [-1.78, 9.23, 8.91], [3.55, 2.05, 10.12], [5.33, 1.03, 12.76], [3.56, 0.0, 13.98], [3.56, 2.05, 15.21], [5.33, 1.03, 17.85], [3.56, 0.0, 19.08], [3.56, 2.05, 20.3], [5.33, 1.03, 22.94], [3.56, 0.0, 24.17], [3.56, 2.05, 25.39], [5.3, 1.07, 28.05], [-1.69, 9.23, 29.36], [3.56, 2.05, 30.56], [3.55, 4.1, 7.67], [1.77, 3.07, 8.91], [1.77, 5.13, 10.12], [3.56, 4.11, 12.76], [1.78, 3.08, 13.98], [1.78, 5.13, 15.21], [3.56, 4.11, 17.85], [1.78, 3.08, 19.08], [1.78, 5.13, 20.3], [3.56, 4.11, 22.94], [1.78, 3.08, 24.17], [1.78, 5.13, 25.39], [3.53, 4.05, 28.06], [1.75, 3.0, 29.35], [1.57, 5.0, 30.71], [1.77, 7.18, 7.67], [-0.0, 6.15, 8.91], [-0.0, 8.21, 10.12], [1.78, 7.19, 12.76], [0.0, 6.16, 13.98], [0.0, 8.21, 15.21], [1.78, 7.19, 17.85], [0.0, 6.16, 19.08], [0.0, 8.21, 20.3], [1.78, 7.19, 22.94], [0.0, 6.16, 24.17], [0.0, 8.21, 25.39], [1.71, 6.91, 27.85], [0.02, 6.06, 29.31], [0.3, 8.24, 30.52], [8.89, 1.02, 7.67], [1.77, 9.23, 8.91], [7.11, 2.05, 10.12], [8.89, 1.03, 12.76], [7.11, 0.0, 13.98], [7.11, 2.05, 15.21], [8.89, 1.03, 17.85], [7.11, 0.0, 19.08], [7.11, 2.05, 20.3], [8.89, 1.03, 22.94], [7.11, 0.0, 24.17], [7.11, 2.05, 25.39], [8.7, 1.23, 27.84], [7.12, -0.02, 28.96], [7.11, 2.29, 30.69], [7.11, 4.1, 7.67], [5.33, 3.07, 8.91], [5.33, 5.13, 10.12], [7.11, 4.11, 12.76], [5.33, 3.08, 13.98], [5.33, 5.13, 15.21], [7.11, 4.11, 17.85], [5.33, 3.08, 19.08], [5.33, 5.13, 20.3], [7.11, 4.11, 22.94], [5.33, 3.08, 24.17], [5.33, 5.13, 25.39], [7.07, 4.18, 28.09], [5.3, 3.14, 29.35], [5.16, 5.36, 30.53], [5.33, 7.18, 7.67], [3.55, 6.15, 8.91], [3.55, 8.21, 10.12], [5.33, 7.19, 12.76], [3.56, 6.16, 13.98], [3.56, 8.21, 15.21], [5.33, 7.19, 17.85], [3.56, 6.16, 19.08], [3.56, 8.21, 20.3], [5.33, 7.19, 22.94], [3.56, 6.16, 24.17], [3.56, 8.21, 25.39], [5.61, 7.24, 27.85], [3.58, 6.16, 28.96], [3.57, 8.21, 30.05], [2.04, 6.45, 54.89], [-0.24, 6.89, 54.2], [-0.25, 6.89, 51.84], [0.51, 4.69, 51.12], [0.51, 4.68, 48.77], [2.03, 6.44, 48.05], [2.03, 6.44, 45.69], [-0.25, 6.88, 44.97], [-0.25, 6.88, 42.62], [0.51, 4.68, 41.9], [0.51, 4.68, 39.54], [2.03, 6.44, 38.82], [2.05, 6.46, 36.45], [-0.26, 6.87, 35.76], [-0.28, 6.84, 33.41], [0.56, 4.67, 32.69], [2.05, 6.45, 56.38], [-1.01, 9.09, 54.89], [2.04, 0.29, 54.2], [2.04, 0.29, 51.84], [-2.54, 7.33, 51.12], [-2.54, 7.32, 48.77], [-1.01, 9.08, 48.05], [-1.01, 9.08, 45.69], [2.03, 0.29, 44.97], [2.03, 0.28, 42.62], [-2.54, 7.32, 41.9], [-2.54, 7.32, 39.54], [-1.01, 9.08, 38.82], [-1.03, 9.07, 36.47], [2.01, 0.31, 35.78], [2.0, 0.32, 33.43], [-2.56, 7.38, 32.69], [-1.0, 9.09, 56.38], [-1.77, 5.13, 54.89], [6.62, 5.57, 54.2], [6.61, 5.57, 51.84], [7.37, 3.37, 51.12], [7.37, 3.36, 48.77], [-1.78, 5.12, 48.05], [-1.78, 5.12, 45.69], [6.61, 5.56, 44.97], [6.61, 5.56, 42.62], [7.37, 3.36, 41.9], [7.37, 3.36, 39.54], [-1.78, 5.12, 38.82], [-1.77, 5.13, 36.49], [6.63, 5.57, 35.76], [6.65, 5.57, 33.41], [7.33, 3.33, 32.68], [-1.76, 5.13, 56.38], [1.28, 2.49, 54.89], [-1.01, 2.93, 54.2], [-1.01, 2.93, 51.84], [-0.25, 0.73, 51.12], [-0.25, 0.72, 48.77], [1.27, 2.48, 48.05], [1.27, 2.48, 45.69], [-1.01, 2.92, 44.97], [-1.01, 2.92, 42.62], [-0.25, 0.73, 41.9], [-0.25, 0.72, 39.54], [1.27, 2.48, 38.82], [1.26, 2.51, 36.48], [-1.03, 2.94, 35.76], [-1.05, 2.97, 33.41], [-0.26, 0.86, 32.63], [1.29, 2.49, 56.38], [5.85, 7.77, 54.89], [3.57, 8.21, 54.2], [3.56, 8.21, 51.84], [4.32, 6.01, 51.12], [4.32, 6.0, 48.77], [5.84, 7.76, 48.05], [5.84, 7.76, 45.69], [3.56, 8.2, 44.97], [3.56, 8.2, 42.62], [4.32, 6.0, 41.9], [4.32, 6.0, 39.54], [5.84, 7.76, 38.82], [5.82, 7.77, 36.45], [3.56, 8.2, 35.58], [3.56, 8.2, 33.12], [4.43, 5.94, 32.64], [5.86, 7.77, 56.38], [5.09, 3.81, 54.89], [2.8, 4.25, 54.2], [2.8, 4.25, 51.84], [3.56, 2.05, 51.12], [3.56, 2.04, 48.77], [5.08, 3.8, 48.05], [5.08, 3.8, 45.69], [2.8, 4.24, 44.97], [2.8, 4.24, 42.62], [3.56, 2.04, 41.9], [3.56, 2.04, 39.54], [5.08, 3.8, 38.82], [5.1, 3.8, 36.47], [2.82, 4.25, 35.78], [2.83, 4.26, 33.44], [3.55, 2.05, 32.8], [5.1, 3.81, 56.38], [8.14, 1.17, 54.89], [5.85, 1.61, 54.2], [5.85, 1.61, 51.84], [1.27, 8.64, 51.12], [1.27, 8.64, 48.77], [8.13, 1.16, 48.05], [8.13, 1.16, 45.69], [5.84, 1.6, 44.97], [5.84, 1.6, 42.62], [1.27, 8.64, 41.9], [1.27, 8.64, 39.54], [8.13, 1.16, 38.82], [8.14, 1.14, 36.45], [5.83, 1.58, 35.78], [5.83, 1.57, 33.43], [1.15, 8.58, 32.63], [8.14, 1.17, 56.38]], "largest_force_eV_per_A": 0.045}, "spins_of_the_dangling_bonds": ["from a start with opposed spins, and in our DFT code's spheres, the 7 atoms with dangling bonds on Si's joining face keep 0.26 µB, of both signs, when it's bare, and next to none in the joined cell", "spin on the dangling bonds of its joining face lowers Si's bare slab by 0.18 J/m², once it's relaxed again", "starting the dangling bonds with spin lowers the joined cell by next to nothing"], "notes_on_the_results": {"warnings": ["Alone, the slab of Si isn't fully reconstructed, and only its spins keep states out of the depths of its gap. Its bare levels, the dipole and the work may therefore be far from a real surface's, and so may the line-up where the crystals hardly bond.", "The joined cell has next to no gap in r²SCAN, so the offsets depend on how the states there are filled.", "The dangling bonds' spins were started only in the collinear ways that the method names, on structures that were found without them. r²SCAN often favours magnetism too much, and the real face may have none."]}, "run_times": ["structure search with the learned potential PET-MAD and D3 (254 atoms): 341 s on 16 vCPUs (AMD EPYC).", "r²SCAN+rVV10 potentials and edges of a bulk crystal in our DFT code, 2 runs (2 to 3 atoms): 4 to 5 s each on 16 vCPUs (AMD EPYC, Intel Xeon).", "HSE06 band edges of a bulk crystal in our DFT code, 2 runs (2 to 3 atoms): 6 s each on 16 vCPUs (Intel Xeon).", "r²SCAN+rVV10 relaxation of a slab in our DFT code, 3 runs (119 to 254 atoms): 37 to 919 s each on 16 vCPUs (AMD EPYC, Intel Xeon).", "r²SCAN+rVV10 single point of a slab in our DFT code, 3 runs (119 to 254 atoms): 41 to 285 s each on 16 vCPUs (Intel Xeon).", "r²SCAN+rVV10 single point of a slab, from further starts of its spins, in our DFT code, 3 runs (119 atoms): 172 to 198 s each on 16 vCPUs (Intel Xeon).", "r²SCAN+rVV10 relaxation of a slab, from further starts of its spins, in our DFT code (119 atoms): 624 s on 16 vCPUs (Intel Xeon).", "r²SCAN+rVV10 single point of a slab, from further starts of its spins, in our DFT code (254 atoms): 517 s on 60 vCPUs (AMD EPYC).", "HSE06 band edges of PtS₂, at listed points and over the zone, in our DFT code (3 atoms): 11 s on 16 vCPUs (AMD EPYC).", "HSE06 band edges of Si, at listed points and over the zone, in our DFT code (2 atoms): 7 s on 16 vCPUs (AMD EPYC)."]}